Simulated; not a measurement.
{"formula": "Pd7GaGe2", "space_group": "I4/mmm", "property": "Bader charges", "method": {"name": "r²SCAN, with Bader's analysis of the density", "program": "our DFT code", "known_error": "In our tests on over 100 crystals, our DFT code's and VASP's mean charges of an element differed by 0.01 e in the median, and by about 0.3 e at most, in perchlorates, where our DFT code's match a calculation with all the electrons."}, "notes": ["A Bader charge is not an oxidation state: in a salt it's usually smaller, and in an alloy it also counts how the atoms share the space.", "Our own script averages the atoms' charges, and gives any maximum of the density on a bond between two like atoms of a non-metal or metalloid to those atoms.", "Electrons between the atoms, as in an electride, count as an atom's unless the density has a maximum there."], "values": {"mean_charges_e": {"Pd": -0.24, "Ga": 0.66, "Ge": 0.51}, "mean_basin_volumes_Å3": {"Pd": 17.0, "Ga": 12.5, "Ge": 12.8}}, "structure": {"cell": {"a": 4.008, "c": 19.499}, "sites": [["Pd", "2a", 0, 0, 0], ["Pd", "4d", 0, 0.5, 0.25], ["Pd", "8g", 0, 0.5, 0.0967], ["Ga", "2b", 0, 0, 0.5], ["Ge", "4e", 0, 0, 0.1716]], "relaxed_in": "r²SCAN", "starting_structure": "a guess, made by putting other elements into a known structure and scaling its cell"}, "ground_state": {"method": "r²SCAN", "program": "our DFT code", "energy_above_hull_meV_per_atom": 40, "magnetic_order": "none"}, "run_times": {"this_property": ["Our DFT code, r²SCAN single point with Bader charges (10 atoms, 576 k-points): 21 s on 4 vCPUs (AMD EPYC)."]}}